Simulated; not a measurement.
{"material": "F-43m AlAs(110) on P31c Ge₃N₄(10-10)", "family": "junctions of semiconductors and insulators", "design": {"substrate": "Ge3N4", "film": "AlAs", "fit": 1}, "method": "One abrupt interface between two stoichiometric slabs in vacuum, at 0 K, with the film strained to the substrate. Indices are on the axes of each space group's standard setting. Each crystal was relaxed beforehand in r²SCAN+rVV10 in VASP. The learned potential PET-MAD ranked its faces and endings, and with D3 chose the arrangement, and but for magnetic metals and some other magnets set the film's thinning and inner displacements and each slab's far face, which DFT holds as they are. r²SCAN+rVV10 in our DFT code (PAW, 480 eV, dipole correction) relaxed up to 6 Å on each side of the interface, and the same atoms of each slab alone, for up to three pairs of endings. The values are those of the pair with the highest work of separation less the cost of its two cuts, which is the potential's less what the bare slabs gain in DFT. Band edges are those of the unstrained bulk crystals in HSE06, plus any spin–orbit shift from r²SCAN in VASP, lined up by the atoms' potentials in each slab's middle, and followed to the interface along any field there.", "check_against_measurements": {"summary": "The valence offsets were compared with published measurements on 103 pairs, whatever face was measured, and the conduction offsets on 40, many of them derived from measured gaps. They were 0.91 and 0.93 eV off (root mean square). Half of the valence offsets were within 0.38 eV, but 19 missed by over 1 eV, and the worst by 3.9 eV. Sorted afterwards, those with a face that is said to be made neutral by a partly filled plane, or with a warning of a field, did no better than predicting no change, and those with a gap of over 6 eV were about 1.2 eV off. The work and the dipole are unchecked. About a fifth of the library was added after this comparison: most of its magnets, ordered alloys and semimetals, every crystal of over 24 atoms, and those with Pr, Nd or a noble gas.", "properties": {"valence offset": {"bar": "missed, with a mean error in a change of 0.92 eV, against a bar of 0.35 and 1.76 for predicting no change", "least_change_taken_as_resolved": "0.95 eV"}, "conduction offset": {"bar": "missed, with a mean error in a change of 0.70 eV, against a bar of 0.35 and 1.42 for predicting no change", "least_change_taken_as_resolved": "0.95 eV"}}}, "known_limit": "Our DFT code often warns that a k-mesh, which is shifted off Γ, lacks the crystal's symmetry. For 107 bulk crystals with that warning, the HSE06 gaps were within 0.1 eV of VASP's. Its effect on the slabs is untested.", "warnings": ["Only those faces of Ge₃N₄ that have small cells were tried, so it may have one of lower energy.", "Nothing tests how far the two crystals would react in time, or whether this interface could be grown. Other faces, endings or oxygen contents can give very different values."], "caution": "Some of these results are doubtful; see the notes after them.", "substrate": {"formula": "Ge3N4", "space_group": "P31c", "lattice_lengths_A": [8.207, 8.207, 5.936], "face": "(10-10)", "cells_in_the_ending": 1, "outer_planes_before_relaxing": "Ge, GeN at 0.7 Å, N₄ at 1.3 Å, Ge at 1.8 Å (the cut goes through a plane of Ge₂, and leaves it partly filled, with Ge)", "on_the_relaxed_bare_face": "each element's outermost atom lies at a depth of 0.0 Å for Ge and 0.1 Å for N", "hse06_gap_eV": 3.82, "r2scan_rvv10_gap_without_spin_orbit_coupling_eV": 2.77, "spin_orbit_coupling_included": true, "bare_ionisation_energy_eV": 6.61, "bare_electron_affinity_eV": 2.78}, "film": {"formula": "AlAs", "space_group": "F-43m", "lattice_lengths_A": [5.667, 5.667, 5.667], "face": "(110)", "cells_in_the_ending": 1, "outer_planes_before_relaxing": "AlAs, AlAs at 2.0 Å", "on_the_relaxed_bare_face": "each element's outermost atom lies at a depth of 0.0 Å for As and 0.7 Å for Al", "note": "The lattice lengths are the unstrained crystal's, and the bare levels the strained film's.", "hse06_gap_eV": 1.98, "r2scan_rvv10_gap_without_spin_orbit_coupling_eV": 1.76, "spin_orbit_coupling_included": true, "bare_ionisation_energy_eV": 5.91, "bare_electron_affinity_eV": 3.93}, "fit": "2 cells of AlAs(110) on 1 of Ge₃N₄(10-10), with [001] along [0001], in 48.7 Å² and 120 atoms; the film is strained by +4.7% and +2.4% in the plane and −1.9% along its normal", "values": {"valence_offset_eV": 1.15, "conduction_offset_eV": -0.69, "work_of_separation_J_per_m2": 2.1, "shortest_distance_across_A": 1.83, "interface_dipole_eV": 0.45, "alignment": "straddling (type I), with the lower conduction edge in AlAs and the higher valence edge in AlAs"}, "standard_errors": {}, "definitions": {"valence_offset_eV": "The film's valence edge less the substrate's.", "conduction_offset_eV": "The film's conduction edge less the substrate's.", "work_of_separation_J_per_m2": "The energy to part the interface into two relaxed slabs, with the film still strained.", "shortest_distance_across_A": "The shortest distance between an atom of the substrate and one of the film.", "interface_dipole_eV": "How far joining raises the film's levels against the substrate's, from where a common vacuum level puts them."}, "search": ["the learned potential PET-MAD, with D3's dispersion, relaxed 32 placings, and has a work of separation of 2.07 J/m² for this one", "Ge₃N₄ ends, before relaxing and in one cell of its face, in Ge, GeN at 0.7 Å, N₄ at 1.3 Å, Ge at 1.8 Å (the cut goes through a plane of Ge₂, and leaves it partly filled, with Ge)", "AlAs ends, before relaxing and in one cell of its face, in AlAs, AlAs at 2.0 Å"], "other_endings": [], "bonding": "shortest distance across 1.83 Å (Al–N, the film's atom first); contacts within 1.17 times their covalent radii and 0.7 Å of both atoms' shortest: Al–N 10.3 per nm² at 1.83–2.01 Å, As–N 2.1 per nm² at 2.00 Å, As–Ge 6.2 per nm² at 2.38–2.60 Å, Al–Ge 2.1 per nm² at 2.75 Å", "structure": {"cell_A": [[5.936, 0.0, 0.0], [0.0, 8.207, 0.0], [0.0, 0.0, 50.4]], "symbols": "Ge Ge N N N N N Ge Ge Ge Ge N N N N N N Ge Ge Ge Ge N N N N N Ge Ge Ge Ge N N N N N Ge Ge Ge Ge N N N N N N Ge Ge Ge Ge N N N N N Ge Ge Ge Ge N N N N N Ge Ge Ge Ge N N N N N N Ge Ge Ge Ge N N N N N Ge Ge Al As Al As Al As Al As Al As Al As Al As Al As Al As Al As Al As Al As Al As Al As Al As Al As Al As Al As", "substrate_atoms": 84, "positions_from_the_learned_potential_A": [[5.86, 0.8, 6.73], [2.75, 2.47, 7.42], [1.71, 1.06, 6.87], [4.51, 1.73, 7.36], [2.25, 4.08, 7.08], [0.11, 7.28, 7.31], [3.15, 6.63, 7.7], [1.81, 7.74, 7.97], [4.75, 6.83, 8.53], [4.68, 1.7, 9.27], [2.81, 4.95, 8.54], [4.6, 5.16, 9.26], [3.07, 2.53, 9.37], [1.7, 0.0, 9.74], [4.73, 8.18, 9.78], [0.21, 2.6, 9.78], [1.56, 5.28, 9.92], [5.91, 4.37, 10.26], [1.73, 1.73, 10.32], [1.75, 6.82, 10.91], [4.73, 7.85, 11.55], [0.26, 6.89, 11.97], [3.23, 6.92, 11.98], [5.56, 4.1, 12.08], [1.62, 1.78, 12.15], [4.58, 1.23, 12.47], [5.93, 2.44, 12.76], [5.93, 5.53, 13.19], [2.97, 1.42, 13.35], [2.97, 6.54, 13.77], [1.62, 5.33, 14.06], [4.58, 5.88, 14.38], [2.6, 8.21, 14.45], [0.26, 2.81, 14.55], [3.23, 2.78, 14.56], [1.76, 3.77, 15.02], [4.73, 2.71, 15.63], [4.73, 5.83, 16.21], [2.97, 0.25, 16.23], [4.58, 1.1, 16.5], [3.23, 6.72, 16.8], [1.77, 4.1, 16.82], [4.73, 4.1, 16.82], [0.26, 6.72, 16.84], [1.62, 1.1, 17.14], [5.93, 0.25, 17.4], [1.76, 5.83, 17.43], [1.76, 2.71, 18.01], [4.73, 3.77, 18.62], [0.26, 2.78, 19.07], [3.23, 2.81, 19.09], [5.56, 0.0, 19.19], [1.62, 5.88, 19.26], [4.58, 5.33, 19.58], [5.93, 6.54, 19.87], [5.93, 1.42, 20.29], [2.97, 5.53, 20.45], [2.97, 2.44, 20.88], [1.62, 1.23, 21.17], [4.58, 1.78, 21.49], [2.6, 4.1, 21.56], [0.26, 6.92, 21.66], [3.23, 6.89, 21.67], [1.76, 7.87, 22.14], [4.73, 6.8, 22.69], [4.74, 1.79, 23.3], [2.96, 4.38, 23.34], [4.57, 5.25, 23.68], [3.23, 2.65, 23.94], [1.73, 8.2, 23.96], [4.71, 0.02, 23.81], [0.29, 2.66, 23.91], [1.61, 5.28, 24.24], [0.02, 4.37, 24.52], [1.75, 1.74, 24.51], [1.71, 6.83, 25.21], [4.63, 7.92, 25.55], [0.25, 7.17, 26.4], [3.23, 6.95, 26.26], [5.82, 4.37, 26.33], [1.74, 1.68, 26.4], [4.82, 1.31, 26.4], [1.0, 3.33, 27.31], [3.4, 1.64, 27.47], [4.27, 1.11, 43.02], [3.12, 3.16, 43.67], [1.74, 3.16, 41.63], [0.29, 1.11, 41.56], [4.69, 1.12, 39.58], [3.22, 3.17, 39.6], [1.73, 3.17, 37.63], [0.28, 1.12, 37.63], [4.7, 1.12, 35.67], [3.24, 3.17, 35.67], [1.73, 3.17, 33.7], [0.28, 1.12, 33.7], [4.7, 1.13, 31.72], [3.25, 3.16, 31.78], [1.66, 3.28, 29.88], [0.4, 1.07, 29.78], [0.38, 0.7, 27.3], [3.26, 3.96, 28.12], [4.27, 5.22, 43.02], [3.12, 7.27, 43.67], [1.74, 7.27, 41.63], [0.29, 5.22, 41.56], [4.69, 5.22, 39.58], [3.22, 7.27, 39.6], [1.73, 7.27, 37.63], [0.28, 5.22, 37.63], [4.7, 5.22, 35.67], [3.24, 7.27, 35.67], [1.73, 7.27, 33.7], [0.28, 5.22, 33.7], [4.67, 5.21, 31.77], [3.3, 7.28, 31.79], [1.65, 7.21, 30.01], [0.21, 5.29, 29.81], [5.32, 5.75, 27.45], [3.33, 7.36, 28.16]], "relaxed_positions_A": [[5.86, 0.8, 6.73], [2.75, 2.47, 7.42], [1.71, 1.06, 6.87], [4.51, 1.73, 7.36], [2.25, 4.08, 7.08], [0.11, 7.28, 7.31], [3.15, 6.63, 7.7], [1.81, 7.74, 7.97], [4.75, 6.83, 8.53], [4.68, 1.7, 9.27], [2.81, 4.95, 8.54], [4.6, 5.16, 9.26], [3.07, 2.53, 9.37], [1.7, 0.0, 9.74], [4.73, 8.18, 9.78], [0.21, 2.6, 9.78], [1.56, 5.28, 9.92], [5.91, 4.37, 10.26], [1.73, 1.73, 10.32], [1.75, 6.82, 10.91], [4.73, 7.85, 11.55], [0.26, 6.89, 11.97], [3.23, 6.92, 11.98], [5.56, 4.1, 12.08], [1.62, 1.78, 12.15], [4.58, 1.23, 12.47], [5.93, 2.44, 12.76], [5.93, 5.53, 13.19], [2.97, 1.42, 13.35], [2.97, 6.54, 13.77], [1.62, 5.33, 14.06], [4.58, 5.88, 14.38], [2.6, 8.21, 14.45], [0.26, 2.81, 14.55], [3.23, 2.78, 14.56], [1.76, 3.77, 15.02], [4.73, 2.71, 15.63], [4.73, 5.83, 16.21], [2.97, 0.25, 16.23], [4.58, 1.1, 16.5], [3.23, 6.72, 16.8], [1.77, 4.1, 16.82], [4.73, 4.1, 16.82], [0.26, 6.72, 16.84], [1.62, 1.1, 17.14], [5.93, 0.25, 17.4], [1.76, 5.83, 17.43], [1.76, 2.71, 18.01], [4.73, 3.77, 18.62], [0.26, 2.78, 19.07], [3.23, 2.81, 19.09], [5.56, 0.0, 19.19], [1.62, 5.88, 19.26], [4.58, 5.33, 19.58], [5.93, 6.54, 19.87], [5.93, 1.42, 20.29], [2.97, 5.53, 20.45], [2.97, 2.44, 20.88], [1.62, 1.23, 21.17], [4.58, 1.78, 21.49], [2.6, 4.1, 21.56], [0.26, 6.92, 21.66], [3.23, 6.89, 21.67], [1.76, 7.87, 22.16], [4.73, 6.8, 22.69], [4.75, 1.8, 23.31], [2.96, 4.39, 23.35], [4.58, 5.24, 23.65], [3.23, 2.65, 23.93], [1.76, 8.19, 23.98], [4.73, 0.02, 23.81], [0.31, 2.68, 23.89], [1.62, 5.28, 24.26], [0.02, 4.38, 24.53], [1.76, 1.73, 24.54], [1.75, 6.82, 25.27], [4.67, 7.94, 25.57], [0.27, 7.19, 26.43], [3.32, 6.89, 26.32], [5.71, 4.42, 26.3], [1.75, 1.64, 26.39], [4.84, 1.34, 26.39], [0.73, 3.34, 27.43], [3.38, 1.75, 27.38], [4.33, 1.06, 43.08], [3.17, 3.1, 43.73], [1.79, 3.11, 41.69], [0.34, 1.05, 41.62], [4.74, 1.06, 39.64], [3.27, 3.11, 39.66], [1.78, 3.11, 37.69], [0.33, 1.06, 37.69], [4.75, 1.06, 35.72], [3.3, 3.11, 35.72], [1.78, 3.11, 33.76], [0.33, 1.06, 33.76], [4.76, 1.06, 31.76], [3.32, 3.1, 31.86], [1.72, 3.24, 29.99], [0.45, 1.03, 29.85], [0.39, 0.74, 27.34], [3.13, 3.99, 28.14], [4.33, 5.16, 43.08], [3.17, 7.21, 43.73], [1.79, 7.21, 41.69], [0.34, 5.16, 41.62], [4.74, 5.16, 39.64], [3.27, 7.21, 39.66], [1.78, 7.21, 37.69], [0.33, 5.16, 37.69], [4.75, 5.16, 35.72], [3.3, 7.21, 35.72], [1.78, 7.21, 33.76], [0.33, 5.16, 33.76], [4.73, 5.16, 31.8], [3.35, 7.21, 31.83], [1.66, 7.13, 30.06], [0.19, 5.23, 29.78], [5.12, 5.78, 27.36], [3.35, 7.5, 28.23]], "largest_force_eV_per_A": 0.074}, "notes_on_the_results": {"warnings": ["The slab of Ge₃N₄ carries a field, by which its levels are put 0.17 eV lower at the interface than in its middle. The values are less sure for that.", "Alone, the slab of Ge₃N₄ has states deep in its gap, as a face that isn't fully reconstructed does. Its bare levels, the dipole and the work may therefore be far from a real surface's, and so may the line-up where the crystals hardly bond.", "The joined cell has rearranged, moving an atom of Ge in Ge₃N₄ by 1.2 Å and an atom of Al in AlAs by 1.7 Å, and another search could end elsewhere.", "The crystals have begun to react or mix, and the values include that. These atoms have lost at least half of their shortest bonds to their own crystal, and are bonded to the other: 1 Al of AlAs (from As to N)."]}, "run_times": ["structure search with the learned potential PET-MAD and D3 (120 atoms): 620 s on 16 vCPUs (AMD EPYC).", "r²SCAN+rVV10 potentials and edges of a bulk crystal in our DFT code, 2 runs (2 to 28 atoms): 4 to 26 s each on 16 vCPUs (AMD EPYC).", "HSE06 band edges of a bulk crystal in our DFT code (28 atoms): 16 s on 60 vCPUs (AMD EPYC).", "HSE06 band edges of a bulk crystal in our DFT code (2 atoms): 6 s on 16 vCPUs (AMD EPYC).", "r²SCAN+rVV10 relaxation of a slab in our DFT code, 3 runs (36 to 120 atoms): 17 to 736 s each on 16 vCPUs (AMD EPYC, Intel Xeon).", "r²SCAN+rVV10 single point of a slab in our DFT code, 3 runs (36 to 120 atoms): 29 to 176 s each on 16 vCPUs (Intel Xeon)."]}